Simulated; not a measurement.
{"formula": "Ba8As5S", "space_group": "I-4", "property": "Bader charges", "method": {"name": "r²SCAN+rVV10, with Bader's analysis of the density", "program": "our DFT code", "known_error": "In our tests on over 100 crystals, our DFT code's and VASP's mean charges of an element differed by 0.01 e in the median, and by about 0.3 e at most, in perchlorates, where our DFT code's match a calculation with all the electrons."}, "notes": ["A Bader charge is not an oxidation state: in a salt it's usually smaller, and in an alloy it also counts how the atoms share the space.", "Our own script averages the atoms' charges, and gives any maximum of the density on a bond between two like atoms of a non-metal or metalloid to those atoms.", "Electrons between the atoms, as in an electride, count as an atom's unless the density has a maximum there."], "values": {"mean_charges_e": {"Ba": 1.28, "As": -1.76, "S": -1.49}, "mean_basin_volumes_Å3": {"Ba": 28.8, "As": 42.5, "S": 36.8}}, "structure": {"cell": {"a": 9.864, "c": 9.862}, "sites": [["Ba", "8g", 0.0694, 0.1835, 0.3041], ["Ba", "8g", 0.07, 0.32, 0.9434], ["As", "2a", 0, 0, 0], ["As", "8g", 0.1261, 0.249, 0.6242], ["S", "2c", 0, 0.5, 0.25]], "relaxed_in": "r²SCAN+rVV10", "starting_structure": "a guess, made by putting other elements into another crystal's structure, and relaxing or resizing it with learned potentials"}, "ground_state": {"method": "r²SCAN+rVV10", "program": "our DFT code", "energy_above_hull_meV_per_atom": 21, "magnetic_order": "none"}, "notes_on_the_results": {"notes": ["The remaining notes are on the crystal's structure and ground state.", "The ground state's Fermi level lies about 0.2 eV below a gap of about 1.4 eV, with 1 hole between them for every 14 atoms."]}, "run_times": {"this_property": ["Our DFT code, r²SCAN+rVV10 single point with Bader charges (14 atoms, 192 k-points): 33 s on 16 vCPUs (AMD EPYC)."]}}